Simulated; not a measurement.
{"formula": "Pt2CdSi", "space_group": "Pmmn", "property": "plasma frequency and Fermi velocity", "method": {"name": "r²SCAN", "program": "The DFT code and BoltzTraP2 26.3.1", "known_error": "In our tests on 28 metals, its plasma frequencies missed the measured ones by 13% in the median and were mostly too high, most of all in the magnets Fe and FeSn, at 1.7 and 2.6 times the measured."}, "notes": ["BoltzTraP2 interpolated the bands from 4440 irreducible k-points. The sums over the Fermi surface are at 300 K, without spin–orbit coupling. The plasma frequency is Drude's, unscreened. All electrons are taken to have one mean free path λ, which isn't calculated. Correlations that make electrons heavier are left out."], "structure": {"origin_choice": 2, "cell": {"a": 3.65, "b": 5.515, "c": 6.971}, "sites": [["Pt", "4e", 0.25, -0.0013, 0.197], ["Cd", "2a", 0.25, 0.25, 0.5545], ["Si", "2b", 0.25, 0.75, 0.907]], "relaxed_in": "r²SCAN", "starting_structure": "a guess, made by putting other elements into another crystal's structure, and relaxing or resizing it with learned potentials"}, "values": {"plasma_frequency_eV": 6.04, "rms_fermi_velocity_1e5_m_per_s": 9.41, "resistivity_times_mean_free_path_1e-16_ohm_m2": 13.4, "lowest_plasma_frequency_eV": 4.88, "highest_plasma_frequency_eV": 7.06, "resistivity_times_mean_free_path_along_best_axis_1e-16_ohm_m2": 9.69, "resistivity_times_mean_free_path_along_worst_axis_1e-16_ohm_m2": 19.9}, "ground_state": {"method": "r²SCAN", "program": "dft", "energy_above_hull_meV_per_atom": 0, "magnetic_order": "none"}, "notes_on_the_results": {"notes": ["The plasma frequency is 7.06 eV along a, 5.98 along c and 4.88 along b, with a root mean square of 6.04. On their own k-mesh, these sums have 0.28 states per eV and atom at the Fermi level.", "The resistivity times λ is 9.69 × 10⁻¹⁶ Ω m² along a, 14.3 along c and 19.9 along b, with a harmonic mean of 13.4."]}, "run_times": {"this_property": ["r²SCAN single point with band energies (8 atoms, 320 k-points, bands at 105 k-points): 11 s on 4 vCPUs (AMD EPYC).", "r²SCAN single point with band energies, 11 runs (8 atoms, 320 k-points): from 6 s (bands at 250 k-points) to 19 s (bands at 1,480 k-points) on 16 vCPUs (AMD EPYC), summing to 1.8 min.", "BoltzTraP2, band interpolation and Boltzmann transport, 4 runs (8 atoms, 6 bands): from 12 s (620 irreducible k-points) to 24 s (1,638 irreducible k-points) on 4 vCPUs (Intel Xeon), summing to 66 s.", "BoltzTraP2, band interpolation and Boltzmann transport (8 atoms, 6 bands, 4,440 irreducible k-points): 58 s on 32 vCPUs (AMD EPYC).", "Together these used 65 vCPU-minutes."]}}